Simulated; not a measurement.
{"formula": "BaV2F12", "space_group": "C2", "property": "Raman spectrum", "method": {"name": "harmonic modes at Γ, from force constants by displacements in r²SCAN+rVV10, and Born charges and Raman tensors by perturbation theory in r²SCAN, with Placzek's formula for a powder's areas at 532 nm and 300 K, off resonance", "program": "The DFT code, with our own scripts for the modes, their symmetries and their areas", "known_error": "In our tests on 40 insulators, half of 110 measured Raman lines were met within 1.4%, and nine in ten within 7%; the line of largest area was the one that is measured strongest in 8 of 10 crystals (whose spectra we took from memory), and no efficiency was set against a measured one."}, "notes": ["Strongest means of largest area. Widths aren't calculated, and a narrow line may stand taller.", "Only a few kinds of bond are examined in naming a mode's motion, so it may also stretch others.", "Stability away from Γ wasn't calculated.", "The remaining notes are on the crystal's structure and ground state.", "The gap of a halide in r²SCAN+rVV10 is typically 25 to 35% too narrow, by our tests."], "values": {"lines_allowed_by_symmetry": 42, "strongest_line_cm-1": 661, "strongest_line_percent_of_area": 19, "strongest_line_efficiency_1e-9_per_cm_per_sr": 69, "total_efficiency_1e-9_per_cm_per_sr": 360, "lines": [{"frequency_cm-1": 47, "symmetry": "B", "area_percent_of_strongest": null, "kinetic_energy_and_motion": "F 68%, V 27%; shifts VF₆ groups"}, {"frequency_cm-1": 60, "symmetry": "A", "area_percent_of_strongest": 2, "kinetic_energy_and_motion": "F 67%, V 30%; shifts VF₆ groups"}, {"frequency_cm-1": 72, "symmetry": "B", "area_percent_of_strongest": 4, "kinetic_energy_and_motion": "F 69%, Ba 28%; turns VF₆ groups"}, {"frequency_cm-1": 84, "symmetry": "A", "area_percent_of_strongest": 16, "kinetic_energy_and_motion": "F 59%, Ba 36%"}, {"frequency_cm-1": 92, "symmetry": "B", "area_percent_of_strongest": 4, "kinetic_energy_and_motion": "F 86%; turns VF₆ groups"}, {"frequency_cm-1": 99, "symmetry": "A", "area_percent_of_strongest": 13, "kinetic_energy_and_motion": "F 82%, V 17%"}, {"frequency_cm-1": 99, "symmetry": "B", "area_percent_of_strongest": 5, "kinetic_energy_and_motion": "F 93%; turns VF₆ groups"}, {"frequency_cm-1": 114, "symmetry": "B", "area_percent_of_strongest": 3, "kinetic_energy_and_motion": "F 56%, Ba 38%"}, {"frequency_cm-1": 114, "symmetry": "A", "area_percent_of_strongest": 4, "kinetic_energy_and_motion": "F 98%; turns VF₆ groups"}, {"frequency_cm-1": 117, "symmetry": "A", "area_percent_of_strongest": 6, "kinetic_energy_and_motion": "F 68%, Ba 27%"}, {"frequency_cm-1": 128, "symmetry": "A", "area_percent_of_strongest": 8, "kinetic_energy_and_motion": "F 82%, V 17%"}, {"frequency_cm-1": 149, "symmetry": "B", "area_percent_of_strongest": 1, "kinetic_energy_and_motion": "F 56%, Ba 39%"}, {"frequency_cm-1": 164, "symmetry": "B", "area_percent_of_strongest": "<1", "kinetic_energy_and_motion": "F 92%; bends VF₆ groups"}, {"frequency_cm-1": 170, "symmetry": "A", "area_percent_of_strongest": "<1", "kinetic_energy_and_motion": "F 100%; bends VF₆ groups"}, {"frequency_cm-1": 187, "symmetry": "B", "area_percent_of_strongest": "<1", "kinetic_energy_and_motion": "F 99%; bends VF₆ groups"}, {"frequency_cm-1": 195, "symmetry": "A", "area_percent_of_strongest": 10, "kinetic_energy_and_motion": "F 97%; bends VF₆ groups"}, {"frequency_cm-1": 205, "symmetry": "B", "area_percent_of_strongest": 1, "kinetic_energy_and_motion": "F 92%; bends VF₆ groups"}, {"frequency_cm-1": 210, "symmetry": "A", "area_percent_of_strongest": 19, "kinetic_energy_and_motion": "F 99%; bends VF₆ groups"}, {"frequency_cm-1": 285, "symmetry": "B", "area_percent_of_strongest": 3, "kinetic_energy_and_motion": "F 67%, V 33%; bends VF₆ groups"}, {"frequency_cm-1": 289, "symmetry": "A", "area_percent_of_strongest": 3, "kinetic_energy_and_motion": "F 67%, V 32%; bends VF₆ groups"}, {"frequency_cm-1": 294, "symmetry": "B", "area_percent_of_strongest": 5, "kinetic_energy_and_motion": "F 77%, V 22%; bends VF₆ groups"}, {"frequency_cm-1": 298, "symmetry": "A", "area_percent_of_strongest": 10, "kinetic_energy_and_motion": "F 79%, V 21%; bends VF₆ groups"}, {"frequency_cm-1": 304, "symmetry": "B", "area_percent_of_strongest": 13, "kinetic_energy_and_motion": "F 79%, V 21%; bends VF₆ groups"}, {"frequency_cm-1": 317, "symmetry": "A", "area_percent_of_strongest": 29, "kinetic_energy_and_motion": "F 90%; bends VF₆ groups"}, {"frequency_cm-1": 328, "symmetry": "B", "area_percent_of_strongest": 2, "kinetic_energy_and_motion": "F 92%; bends VF₆ groups"}, {"frequency_cm-1": 345, "symmetry": "A", "area_percent_of_strongest": 43, "kinetic_energy_and_motion": "F 97%; bends VF₆ groups"}, {"frequency_cm-1": 349, "symmetry": "B", "area_percent_of_strongest": 9, "kinetic_energy_and_motion": "F 97%; bends VF₆ groups"}, {"frequency_cm-1": 356, "symmetry": "A", "area_percent_of_strongest": 27, "kinetic_energy_and_motion": "F 91%; bends VF₆ groups"}, {"frequency_cm-1": 358, "symmetry": "B", "area_percent_of_strongest": 13, "kinetic_energy_and_motion": "F 90%; bends VF₆ groups"}, {"frequency_cm-1": 361, "symmetry": "A", "area_percent_of_strongest": 12, "kinetic_energy_and_motion": "F 91%; bends VF₆ groups"}, {"frequency_cm-1": 434, "symmetry": "B", "area_percent_of_strongest": 3, "kinetic_energy_and_motion": "F 96%; stretches V–F antisymmetrically"}, {"frequency_cm-1": 454, "symmetry": "A", "area_percent_of_strongest": 4, "kinetic_energy_and_motion": "F 96%; stretches V–F antisymmetrically"}, {"frequency_cm-1": 496, "symmetry": "B", "area_percent_of_strongest": 9, "kinetic_energy_and_motion": "F 94%; stretches V–F antisymmetrically"}, {"frequency_cm-1": 518, "symmetry": "A", "area_percent_of_strongest": 6, "kinetic_energy_and_motion": "F 97%; stretches V–F antisymmetrically"}, {"frequency_cm-1": 632, "symmetry": "B", "area_percent_of_strongest": 7, "kinetic_energy_and_motion": "F 89%; stretches V–F"}, {"frequency_cm-1": 649, "symmetry": "A", "area_percent_of_strongest": 49, "kinetic_energy_and_motion": "F 74%, V 25%; stretches V–F"}, {"frequency_cm-1": 654, "symmetry": "B", "area_percent_of_strongest": 24, "kinetic_energy_and_motion": "F 62%, V 38%; stretches V–F antisymmetrically"}, {"frequency_cm-1": 661, "symmetry": "A", "area_percent_of_strongest": 100, "kinetic_energy_and_motion": "F 81%, V 19%; stretches V–F"}, {"frequency_cm-1": 730, "symmetry": "B", "area_percent_of_strongest": 9, "kinetic_energy_and_motion": "F 74%, V 26%; stretches V–F antisymmetrically"}, {"frequency_cm-1": 742, "symmetry": "A", "area_percent_of_strongest": 11, "kinetic_energy_and_motion": "F 70%, V 30%; stretches V–F antisymmetrically"}, {"frequency_cm-1": 747, "symmetry": "B", "area_percent_of_strongest": 4, "kinetic_energy_and_motion": "F 76%, V 24%; stretches V–F antisymmetrically"}, {"frequency_cm-1": 802, "symmetry": "A", "area_percent_of_strongest": 34, "kinetic_energy_and_motion": "F 65%, V 35%; stretches V–F antisymmetrically"}], "optical_modes_by_where_symmetry_allows_them": {"Raman and infrared": "21A + 21B"}, "mean_electronic_permittivity": 2.5}, "structure": {"cell": {"a": 4.798, "b": 9.317, "c": 9.569, "beta": 100.89}, "sites": [["Ba", "2a", 0, 0, 0], ["V", "4c", 0.0091, 0.3045, 0.7324], ["F", "4c", 0.0845, 0.4492, 0.1508], ["F", "4c", 0.1315, 0.1642, 0.6443], ["F", "4c", 0.1946, 0.9138, 0.281], ["F", "4c", 0.2116, 0.3752, 0.4126], ["F", "4c", 0.2343, 0.2402, 0.9044], ["F", "4c", 0.2412, 0.6986, 0.787]], "relaxed_in": "r²SCAN+rVV10", "starting_structure": "a guess, made by putting other elements into another crystal's structure, and relaxing or resizing it with learned potentials"}, "ground_state": {"method": "r²SCAN+rVV10", "program": "dft", "energy_above_hull_meV_per_atom": 0, "magnetic_order": "none"}, "notes_on_the_results": {"notes": ["Its lines under 50 cm⁻¹ aren't counted among the strongest, in the shares or in the efficiencies. They lie close to the laser's own line, and their areas go nearly as the inverse square of an unsure frequency. As calculated, and in percent of the strongest line above 50 cm⁻¹, the area is 6 at 47 cm⁻¹.", "In the vibration at 661 cm⁻¹, with the largest move of an atom taken as 0.1 Å, the first-order changes of length include −0.03 to +0.13 Å for V–F (1.71 to 1.89 Å long, and changing most at 1.77) and −0.03 to 0.00 Å for Ba–F (2.71 to 2.94 Å long, and changing most at 2.86).", "For the three strongest lines above 50 cm⁻¹, the sites with at least 15% of the kinetic energy are: F6 (54%) and V (19%) in the A line at 661 cm⁻¹; F3 (62%) and V (25%) in the A line at 649 cm⁻¹; F1 (39%) and F6 (19%) in the A line at 345 cm⁻¹. An element's sites are numbered in the structure's order.", "Polar modes are given at their transverse frequencies, with only the Raman area that is scattered within about 15 cm⁻¹ of those. Their longitudinal and oblique waves scatter at other frequencies, up to 807 cm⁻¹, and are left out of the lines, the total and the shares.", "The remaining notes are on the crystal's structure and ground state.", "The crystal's relaxation began in space group P1 with 15 atoms in the primitive cell, and ended within 0.03 Å of the higher symmetry of space group C2."]}, "run_times": {"this_property": ["r²SCAN+rVV10 finite-difference Γ-point phonons with their ground state (15 atoms, 60 k-points): 3.0 min on 16 vCPUs (AMD EPYC).", "r²SCAN DFPT permittivity and Born charges with their ground state (15 atoms, 60 k-points, further k-points of its own for the field's response): 21 s on 16 vCPUs (AMD EPYC).", "r²SCAN DFPT Raman tensors and χ⁽²⁾ with their ground state (15 atoms, 24 k-points, 32-point k-mesh for the density and further k-points of its own for the field's response): 89 s on 16 vCPUs (AMD EPYC).", "Together these used 77 vCPU-minutes."]}}